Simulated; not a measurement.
{"material": "I4₁md NbP(103) on P6₃mc CdSe(10-10)", "family": "metals on semiconductors and insulators", "design": {"substrate": "CdSe", "film": "NbP", "fit": 1}, "method": "One abrupt interface between two stoichiometric slabs in vacuum, at 0 K, with the film strained to the substrate. Indices are on the axes of each space group's standard setting. Each crystal was relaxed beforehand in r²SCAN+rVV10 in VASP. The learned potential PET-MAD ranked its faces and endings, and with D3 chose the arrangement, and but for magnetic metals and some other magnets set the film's thinning and inner displacements and each slab's far face, which DFT holds as they are. r²SCAN+rVV10 in our DFT code (PAW, 480 eV, dipole correction) relaxed up to 6 Å on each side of the interface, and the same atoms of each slab alone, for up to three pairs of endings. The values are those of the pair with the highest work of separation less the cost of its two cuts, which is the potential's less what the bare slabs gain in DFT. Band edges are those of the unstrained bulk crystals in HSE06, plus any spin–orbit shift from r²SCAN in VASP, lined up by the atoms' potentials in each slab's middle, and followed to the interface along any field there.", "check_against_measurements": {"summary": "The barriers were compared with published measurements on 249 pairs, whatever face was measured and with a pair's two barriers related by its measured gap, and were 0.45 eV off for electrons and 0.53 for holes (root mean square), with the largest misses on wide gaps. Their differences between two substrates under one metal beat predicting none, though for electrons only narrowly without the gaps of over 5 eV, but those between two metals on one substrate didn't: they were 0.44 eV off against 0.38, though 70% of those measured at 0.2 eV or more had the right sign. The works were compared with those of 62 pairs, mostly from liquid drops on ceramics or glass and then raised by 28% (the median by which the solid metals' calculated surface energies exceed their liquids' measured surface tensions), and were 0.76 J/m² too high on average, most of all on nitrides, SiC and diamond, and their differences were worse than predicting none (1.04 against 0.54 J/m²). The dipole is unchecked. Where two metals' barriers were calculated to differ by 0.65 eV or more, the measured difference was typically a third of that, so a ranking of metals is the calculation's, and may not hold in real contacts. The 25 electron barriers that were calculated at 0.6 eV or less, with 1.5 eV or more for holes, were 0.5 eV too low on average. About a fifth of the library was added after this comparison: most of its magnets, ordered alloys and semimetals, every crystal of over 24 atoms, and those with Pr, Nd or a noble gas. Eleven electron barriers with those metals, seven of them Cr's, were then 0.77 eV off, or 0.43 without Cr on BN, which was 2.2 eV too low. Three more were stopped unfinished.", "properties": {"electron barrier": {"bar": "missed, with an error in a change of substrate of 0.63 eV, against a bar of 0.40 and 1.31 for predicting no change", "least_change_taken_as_resolved": "0.65 eV"}, "hole barrier": {"bar": "missed, with an error in a change of substrate of 0.80 eV, against a bar of 0.40 and 1.71 for predicting no change", "least_change_taken_as_resolved": "0.8 eV"}}, "failed": {"a barrier's change between two metals on one substrate": "an error of 0.44 eV, against a bar of 0.40 and 0.38 for predicting no change", "work of separation": "an error in a change of 1.04 J/m², against a bar of 0.45 and 0.54 for predicting no change"}}, "known_limit": "Against measurements of liquid metals on crystals with a gap, this method's works of separation did worse than predicting no change. They are those of ideal, clean faces, and can be many times the measured ones, above all on diamond, SiC and nitrides.", "warnings": ["Nothing tests how far the two crystals would react in time, or whether this interface could be grown. Other faces, endings or oxygen contents can give very different values."], "caution": "Some of these results are doubtful; see the notes after them.", "substrate": {"formula": "CdSe", "space_group": "P6_3mc", "lattice_lengths_A": [4.328, 4.328, 7.049], "face": "(10-10)", "cells_in_the_ending": 1, "outer_planes_before_relaxing": "CdSe, CdSe at 1.2 Å", "on_the_relaxed_bare_face": "each element's outermost atom lies at a depth of 0.0 Å for Se and 0.8 Å for Cd", "hse06_gap_eV": 1.46, "r2scan_rvv10_gap_without_spin_orbit_coupling_eV": 1.08, "spin_orbit_coupling_included": true, "bare_ionisation_energy_eV": 6.23, "bare_electron_affinity_eV": 4.77}, "film": {"formula": "NbP", "space_group": "I4_1md", "lattice_lengths_A": [3.334, 3.334, 11.399], "face": "(103)", "cells_in_the_ending": 1, "outer_planes_before_relaxing": "P, NbP at 0.6 Å, Nb at 1.3 Å, P at 2.5 Å", "on_the_relaxed_bare_face": "each element's outermost atom lies at a depth of 0.0 Å for P and 0.8 Å for Nb", "note": "The lattice lengths are the unstrained crystal's, and the bare levels the strained film's.", "bare_work_function_eV": 4.99}, "fit": "5 cells of NbP(103) on 4 of CdSe(10-10), with [3-3-1] along [1-210], in 122.0 Å² and 196 atoms; the film is strained by +1.3% and −4.7% in the plane and +1.3% along its normal", "values": {"electron_barrier_eV": 0.17, "hole_barrier_eV": 1.28, "work_of_separation_J_per_m2": 0.67, "shortest_distance_across_A": 2.46, "interface_dipole_eV": 0.04}, "standard_errors": {"electron_barrier_eV": 0.2, "hole_barrier_eV": 0.2, "interface_dipole_eV": 0.2}, "definitions": {"electron_barrier_eV": "The substrate's conduction edge less the Fermi level.", "hole_barrier_eV": "The Fermi level less the substrate's valence edge.", "work_of_separation_J_per_m2": "The energy to part the interface into two relaxed slabs, with the film still strained.", "shortest_distance_across_A": "The shortest distance between an atom of the substrate and one of the film.", "interface_dipole_eV": "How far joining raises the film's levels against the substrate's, from where a common vacuum level puts them.", "standard_errors": "Rough allowances for tied endings, a field in a slab, charge in r²SCAN's bands or a semimetal's gap on the k-mesh. They aren't statistical, and leave out the method's own error."}, "search": ["the learned potential PET-MAD, with D3's dispersion, relaxed 32 placings, and has a work of separation of 0.82 J/m² for this one", "CdSe ends, before relaxing and in one cell of its face, in CdSe, CdSe at 1.2 Å", "NbP ends, before relaxing and in one cell of its face, in P, NbP at 0.6 Å, Nb at 1.3 Å, P at 2.5 Å"], "other_endings": [], "bonding": "shortest distance across 2.46 Å (P–Se, the film's atom first); contacts within 1.17 times their covalent radii and 0.7 Å of both atoms' shortest: P–Se 0.8 per nm² at 2.46 Å, P–Cd 4.1 per nm² at 2.59–2.93 Å, Nb–Se 3.3 per nm² at 2.77–3.17 Å, Nb–Cd 2.5 per nm² at 3.10–3.30 Å", "structure": {"cell_A": [[8.657, 0.0, 0.0], [0.0, 14.097, 0.0], [0.0, 0.0, 48.0]], "symbols": "Cd Se Cd Se Cd Se Cd Se Cd Se Cd Se Cd Se Cd Se Cd Se Cd Se Cd Se Cd Se Cd Se Cd Se Cd Se Cd Se Cd Se Cd Se Cd Se Cd Se Cd Se Cd Se Cd Se Cd Se Cd Se Cd Se Cd Se Cd Se Cd Se Cd Se Cd Se Cd Se Cd Se Cd Se Cd Se Cd Se Cd Se Cd Se Cd Se Cd Se Cd Se Cd Se Cd Se Cd Se Cd Se Cd Se Cd Se Cd Se Nb Nb P P Nb Nb P P Nb Nb P P Nb Nb P P Nb Nb P P Nb Nb P P Nb Nb P P Nb Nb P P Nb Nb P P Nb Nb P P Nb Nb P P Nb Nb P P Nb Nb P P Nb Nb P P Nb Nb P P Nb Nb P P Nb Nb P P Nb Nb P P Nb Nb P P Nb Nb P P Nb Nb P P Nb Nb P P Nb Nb P P Nb Nb P P Nb Nb P P", "substrate_atoms": 96, "positions_from_the_learned_potential_A": [[2.17, 6.54, 8.22], [2.16, 4.15, 7.38], [0.0, 3.52, 8.73], [0.0, 0.8, 8.85], [4.33, 7.0, 11.37], [4.33, 4.35, 11.28], [2.16, 3.52, 12.56], [2.16, 0.87, 12.56], [2.16, 7.05, 15.06], [2.16, 4.39, 15.06], [0.0, 3.52, 16.31], [0.0, 0.87, 16.31], [4.33, 7.05, 18.81], [4.33, 4.39, 18.81], [2.16, 3.52, 20.06], [2.16, 0.87, 20.06], [2.16, 7.05, 22.56], [2.16, 4.39, 22.56], [0.02, 3.5, 23.79], [8.64, 0.85, 23.86], [4.36, 7.09, 26.18], [4.33, 4.46, 26.22], [2.56, 3.83, 28.09], [1.84, 0.56, 27.87], [2.17, 13.58, 8.22], [2.16, 11.2, 7.38], [0.0, 10.57, 8.73], [0.0, 7.85, 8.85], [4.33, 14.05, 11.37], [4.33, 11.4, 11.28], [2.16, 10.57, 12.56], [2.16, 7.92, 12.56], [2.16, 14.1, 15.06], [2.16, 11.44, 15.06], [0.0, 10.57, 16.31], [0.0, 7.92, 16.31], [4.33, 14.1, 18.81], [4.33, 11.44, 18.81], [2.16, 10.57, 20.06], [2.16, 7.92, 20.06], [2.16, 14.1, 22.56], [2.16, 11.44, 22.56], [8.64, 10.55, 23.76], [0.01, 7.91, 23.83], [4.0, 14.03, 26.44], [4.38, 11.42, 26.25], [2.06, 10.58, 27.06], [2.33, 7.97, 27.55], [6.5, 6.54, 8.22], [6.49, 4.15, 7.38], [4.33, 3.52, 8.73], [4.33, 0.8, 8.85], [0.0, 7.0, 11.37], [8.66, 4.35, 11.28], [6.49, 3.52, 12.56], [6.49, 0.87, 12.56], [6.49, 7.05, 15.06], [6.49, 4.39, 15.06], [4.33, 3.52, 16.31], [4.33, 0.87, 16.31], [8.66, 7.05, 18.81], [8.66, 4.39, 18.81], [6.49, 3.52, 20.06], [6.49, 0.87, 20.06], [6.49, 7.05, 22.56], [6.49, 4.39, 22.56], [4.31, 3.43, 23.74], [4.29, 0.79, 23.88], [0.19, 7.0, 26.31], [0.49, 4.36, 26.28], [6.73, 3.98, 27.13], [6.16, 1.33, 27.13], [6.5, 13.58, 8.22], [6.49, 11.2, 7.38], [4.33, 10.57, 8.73], [4.33, 7.85, 8.85], [0.0, 14.05, 11.37], [8.66, 11.4, 11.28], [6.49, 10.57, 12.56], [6.49, 7.92, 12.56], [6.49, 14.1, 15.06], [6.49, 11.44, 15.06], [4.33, 10.57, 16.31], [4.33, 7.92, 16.31], [8.66, 14.1, 18.81], [8.66, 11.44, 18.81], [6.49, 10.57, 20.06], [6.49, 7.92, 20.06], [6.49, 14.1, 22.56], [6.49, 11.44, 22.56], [4.34, 10.59, 23.74], [4.33, 7.95, 23.73], [8.33, 0.07, 26.39], [8.42, 11.51, 26.24], [6.4, 10.46, 27.68], [6.55, 7.8, 27.46], [0.5, 7.44, 40.62], [6.5, 9.17, 40.08], [2.95, 7.86, 40.58], [0.14, 9.64, 39.59], [2.18, 6.31, 38.48], [8.26, 8.02, 37.7], [6.24, 9.54, 37.71], [1.96, 8.43, 37.06], [7.44, 10.71, 35.84], [1.38, 6.83, 35.17], [8.04, 8.31, 35.19], [5.45, 10.05, 34.52], [0.57, 9.51, 33.3], [6.63, 11.26, 32.64], [1.18, 7.12, 32.65], [7.21, 8.83, 32.04], [2.36, 8.3, 30.69], [8.38, 10.03, 30.27], [6.46, 11.6, 30.09], [0.24, 7.69, 29.63], [7.42, 4.62, 40.62], [4.77, 6.35, 40.08], [1.22, 5.04, 40.58], [7.07, 6.82, 39.59], [0.44, 3.49, 38.48], [6.53, 5.2, 37.7], [4.51, 6.72, 37.71], [0.23, 5.61, 37.06], [5.71, 7.89, 35.84], [8.31, 4.01, 35.17], [6.31, 5.49, 35.19], [3.71, 7.23, 34.51], [7.49, 6.67, 33.31], [4.88, 8.43, 32.64], [8.09, 4.29, 32.67], [5.48, 6.02, 31.99], [0.59, 5.49, 30.78], [6.6, 7.27, 30.15], [4.69, 8.8, 30.11], [7.17, 4.88, 29.53], [5.69, 1.8, 40.62], [3.04, 3.53, 40.08], [8.14, 2.22, 40.58], [5.34, 4.01, 39.59], [7.37, 0.67, 38.48], [4.8, 2.38, 37.7], [2.78, 3.9, 37.71], [7.16, 2.79, 37.06], [3.98, 5.07, 35.84], [6.58, 1.19, 35.17], [4.58, 2.67, 35.19], [1.98, 4.42, 34.52], [5.75, 3.86, 33.3], [3.15, 5.6, 32.62], [6.37, 1.47, 32.7], [3.75, 3.19, 32.01], [7.48, 2.65, 30.81], [4.89, 4.34, 30.19], [2.96, 5.89, 30.09], [5.48, 1.97, 29.47], [3.96, 13.08, 40.62], [1.31, 0.71, 40.08], [6.41, 13.5, 40.58], [3.6, 1.19, 39.59], [5.64, 11.95, 38.48], [3.06, 13.66, 37.7], [1.04, 1.08, 37.71], [5.42, 14.07, 37.06], [2.25, 2.25, 35.84], [4.84, 12.46, 35.17], [2.85, 13.95, 35.19], [0.25, 1.6, 34.53], [4.03, 1.04, 33.32], [1.43, 2.8, 32.63], [4.64, 12.75, 32.69], [2.03, 0.4, 32.02], [5.81, 13.94, 30.83], [3.14, 1.55, 30.13], [1.13, 3.07, 30.15], [3.9, 13.25, 29.49], [2.23, 10.26, 40.62], [8.23, 11.99, 40.08], [4.68, 10.68, 40.58], [1.87, 12.46, 39.59], [3.91, 9.13, 38.48], [1.33, 10.84, 37.7], [7.97, 12.36, 37.71], [3.69, 11.25, 37.06], [0.51, 13.53, 35.84], [3.11, 9.64, 35.17], [1.12, 11.13, 35.19], [7.18, 12.87, 34.52], [2.3, 12.32, 33.31], [8.36, 14.08, 32.65], [2.9, 9.92, 32.66], [0.31, 11.7, 32.0], [4.09, 11.12, 30.81], [1.51, 13.02, 30.12], [8.1, 0.3, 30.12], [1.98, 10.64, 29.62]], "relaxed_positions_A": [[2.17, 6.54, 8.22], [2.16, 4.15, 7.38], [0.0, 3.52, 8.73], [0.0, 0.8, 8.85], [4.33, 7.0, 11.37], [4.33, 4.35, 11.28], [2.16, 3.52, 12.56], [2.16, 0.87, 12.56], [2.16, 7.05, 15.06], [2.16, 4.39, 15.06], [0.0, 3.52, 16.31], [0.0, 0.87, 16.31], [4.33, 7.05, 18.81], [4.33, 4.39, 18.81], [2.16, 3.52, 20.06], [2.16, 0.87, 20.06], [2.16, 7.05, 22.56], [2.16, 4.39, 22.56], [0.02, 3.51, 23.79], [8.64, 0.86, 23.85], [4.39, 7.08, 26.15], [4.44, 4.47, 26.16], [2.63, 3.81, 28.06], [1.87, 0.56, 27.86], [2.17, 13.58, 8.22], [2.16, 11.2, 7.38], [0.0, 10.57, 8.73], [0.0, 7.85, 8.85], [4.33, 14.05, 11.37], [4.33, 11.4, 11.28], [2.16, 10.57, 12.56], [2.16, 7.92, 12.56], [2.16, 14.1, 15.06], [2.16, 11.44, 15.06], [0.0, 10.57, 16.31], [0.0, 7.92, 16.31], [4.33, 14.1, 18.81], [4.33, 11.44, 18.81], [2.16, 10.57, 20.06], [2.16, 7.92, 20.06], [2.16, 14.1, 22.56], [2.16, 11.44, 22.56], [8.64, 10.53, 23.76], [0.01, 7.89, 23.84], [4.04, 14.11, 26.42], [4.36, 11.48, 26.25], [2.06, 10.55, 27.06], [2.42, 7.98, 27.56], [6.5, 6.54, 8.22], [6.49, 4.15, 7.38], [4.33, 3.52, 8.73], [4.33, 0.8, 8.85], [0.0, 7.0, 11.37], [8.66, 4.35, 11.28], [6.49, 3.52, 12.56], [6.49, 0.87, 12.56], [6.49, 7.05, 15.06], [6.49, 4.39, 15.06], [4.33, 3.52, 16.31], [4.33, 0.87, 16.31], [8.66, 7.05, 18.81], [8.66, 4.39, 18.81], [6.49, 3.52, 20.06], [6.49, 0.87, 20.06], [6.49, 7.05, 22.56], [6.49, 4.39, 22.56], [4.31, 3.44, 23.73], [4.3, 0.81, 23.86], [0.25, 7.03, 26.38], [0.59, 4.38, 26.25], [6.83, 3.97, 27.09], [6.22, 1.3, 27.27], [6.5, 13.58, 8.22], [6.49, 11.2, 7.38], [4.33, 10.57, 8.73], [4.33, 7.85, 8.85], [0.0, 14.05, 11.37], [8.66, 11.4, 11.28], [6.49, 10.57, 12.56], [6.49, 7.92, 12.56], [6.49, 14.1, 15.06], [6.49, 11.44, 15.06], [4.33, 10.57, 16.31], [4.33, 7.92, 16.31], [8.66, 14.1, 18.81], [8.66, 11.44, 18.81], [6.49, 10.57, 20.06], [6.49, 7.92, 20.06], [6.49, 14.1, 22.56], [6.49, 11.44, 22.56], [4.34, 10.6, 23.77], [4.33, 7.98, 23.7], [8.38, 0.04, 26.38], [8.42, 11.48, 26.23], [6.35, 10.46, 27.67], [6.56, 7.8, 27.44], [0.49, 7.4, 40.67], [6.5, 9.13, 40.12], [2.94, 7.82, 40.62], [0.13, 9.61, 39.63], [2.17, 6.27, 38.53], [8.25, 7.99, 37.74], [6.23, 9.5, 37.75], [1.96, 8.39, 37.11], [7.43, 10.68, 35.88], [1.38, 6.79, 35.22], [8.03, 8.27, 35.24], [5.45, 10.03, 34.55], [0.55, 9.48, 33.34], [6.61, 11.22, 32.65], [1.18, 7.1, 32.67], [7.2, 8.81, 32.07], [2.36, 8.28, 30.72], [8.33, 10.01, 30.27], [6.45, 11.61, 30.08], [0.2, 7.71, 29.64], [7.42, 4.58, 40.67], [4.76, 6.31, 40.12], [1.21, 5.0, 40.62], [7.06, 6.79, 39.63], [0.44, 3.45, 38.53], [6.52, 5.17, 37.74], [4.5, 6.68, 37.75], [0.22, 5.57, 37.11], [5.7, 7.86, 35.88], [8.3, 3.97, 35.22], [6.3, 5.45, 35.24], [3.71, 7.21, 34.56], [7.47, 6.65, 33.36], [4.86, 8.4, 32.66], [8.1, 4.28, 32.7], [5.49, 6.0, 32.03], [0.56, 5.5, 30.79], [6.54, 7.23, 30.15], [4.7, 8.82, 30.16], [7.12, 4.86, 29.51], [5.69, 1.76, 40.67], [3.03, 3.49, 40.12], [8.13, 2.18, 40.62], [5.33, 3.97, 39.63], [7.36, 0.63, 38.53], [4.79, 2.35, 37.74], [2.77, 3.86, 37.75], [7.15, 2.75, 37.11], [3.97, 5.04, 35.88], [6.57, 1.15, 35.22], [4.57, 2.64, 35.24], [1.98, 4.4, 34.56], [5.74, 3.84, 33.35], [3.13, 5.58, 32.65], [6.36, 1.46, 32.71], [3.75, 3.18, 32.06], [7.49, 2.66, 30.83], [4.86, 4.3, 30.21], [2.93, 5.87, 30.12], [5.43, 1.99, 29.5], [3.95, 13.04, 40.67], [1.3, 0.67, 40.12], [6.4, 13.46, 40.62], [3.6, 1.15, 39.63], [5.63, 11.91, 38.53], [3.06, 13.62, 37.74], [1.04, 1.04, 37.75], [5.42, 14.03, 37.11], [2.24, 2.22, 35.88], [4.84, 12.43, 35.22], [2.84, 13.91, 35.24], [0.25, 1.58, 34.56], [4.01, 1.01, 33.36], [1.41, 2.77, 32.67], [4.64, 12.72, 32.72], [2.03, 0.38, 32.05], [5.79, 13.93, 30.84], [3.14, 1.58, 30.15], [1.14, 3.12, 30.19], [3.82, 13.28, 29.56], [2.22, 10.22, 40.67], [8.23, 11.95, 40.12], [4.67, 10.64, 40.62], [1.87, 12.43, 39.63], [3.9, 9.09, 38.53], [1.33, 10.81, 37.74], [7.96, 12.32, 37.75], [3.69, 11.21, 37.11], [0.51, 13.49, 35.88], [3.11, 9.61, 35.22], [1.11, 11.09, 35.24], [7.18, 12.85, 34.56], [2.28, 12.3, 33.35], [8.34, 14.05, 32.68], [2.89, 9.9, 32.67], [0.29, 11.67, 32.04], [4.07, 11.13, 30.82], [1.45, 12.99, 30.15], [8.11, 0.31, 30.18], [1.93, 10.62, 29.64]], "largest_force_eV_per_A": 0.047}, "notes_on_the_results": {"warnings": ["The Fermi level has reached r²SCAN's own conduction band, whose carriers hold it back, so the barriers are less sure. The edges are read just behind the relaxed atoms."]}, "run_times": ["structure search with the learned potential PET-MAD and D3 (196 atoms): 321 s on 16 vCPUs (AMD EPYC).", "r²SCAN+rVV10 potentials and edges of a bulk crystal in our DFT code (4 atoms): 6 s on 16 vCPUs (AMD EPYC).", "HSE06 band edges of a bulk crystal in our DFT code (4 atoms): 26 s on 16 vCPUs (Intel Xeon).", "r²SCAN+rVV10 relaxation of a slab in our DFT code, 3 runs (96 to 196 atoms): 132 to 1,246 s each on 16 vCPUs (AMD EPYC, Intel Xeon).", "r²SCAN+rVV10 single point of a slab in our DFT code, 3 runs (96 to 196 atoms): 94 to 853 s each on 16 vCPUs (AMD EPYC, Intel Xeon)."]}